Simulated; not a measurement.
{"property": "cleavage with guests", "host": "Co", "host_structure": "hcp", "plane": "(0 0 0 1)", "guest": "Zn on Co sites", "coverage": "4.78 per nm², which is 1 in 4 of the plane's own cells", "series": ["The cleavage of hcp Co on (0 0 0 1), with guests on Co sites, 1 in 4 cells", "The cleavage of hcp Co on (0 0 0 1), with Zn on Co sites"], "definition": "The guests lie in an ordered sheet at the cut. The work of separation is the energy to part the crystal at a cut, per unit area, and so is the sum of the two new faces' energies. The rigid one moves the two sides apart with no atom relaxed, and the traction is its slope with the opening. The relaxed work's change for each guest is the guest's energy on the new face less that in the crystal, which is the segregation energy in Rice and Wang's theory of embrittlement. A negative one weakens the crystal. The number of guests is fixed, as in a fast fracture, and every cell is neutral. The relaxed work takes them from their lowest form in the crystal to their lowest on a face, and the rigid one parts the crystal as it has relaxed around them. The rigid values are those of one cut. The cut one layer further along, or one that leaves the guests on the other half, can be weaker. Other defects of the same atoms in the crystal, such as an interstitial guest beside a vacancy, weren't searched, and may be lower. The z axis is the plane's normal, so a slab's upper face is (0 0 0 1).", "method": "PBEsol in VASP 6.6.1 (a patched build), on 32 sites that are 15.9 Å thick, in a cell of 4.91 × 4.91 Å at 60°, with about 12.5 Å of vacuum once they're apart. The learned potential PET-OMat ranked the plane's cuts, of which PBEsol's lowest was taken, and searched the clean faces for a reconstruction in this cell. It then relaxed the guest from the faces' outermost Co sites, and from each sort of Co site in the crystal, in 22 relaxations. PBEsol relaxed the lowest forms, and every value and structure here is DFT's. In the crystal the plane's lattice and the cell's lean were held, and its height relaxed on the coarser mesh, so the traction at no opening isn't quite zero. The guest was given no moment of its own in its relaxations. Proposed forms in which a layer peels off, or a whole dense plane of a clean face slides onto other sites, were left out, since in a metastable crystal they begin another phase. The slab's middle, with 8 of its atoms, was held as in the crystal. The rest was relaxed on 36 k-points, and the energy is on 81 k-points, with Methfessel–Paxton smearing of 0.16 eV and, where its faces differ, a dipole correction. A relaxation had that only if the slab has a gap and its two vacuum levels differ by over 1 eV. The closed cell has the same points in the plane, and its cut was opened by lengthening its third vector, with fewer points along that as it opens, which can move the curve's tail by up to 3% of the work. All values are from plane waves to 600 eV and the PAW datasets Co_sv_GW and Zn_GW. Stresses were corrected for the basis's Pulay stress. The runs had collinear spin, from a ferromagnetic start. r²SCAN, RPBE and r²SCAN+rVV10 repeated the key energies, and the traction at PBEsol's peak, as single points on its structures, strained to their own lattices, but for r²SCAN+rVV10, which is on r²SCAN's. The other functionals had the starting moments of PBEsol's magnetic states, and tried no others. Bader's charges are from critic2. Neighbours are listed out to 2.98 Å, or to 1.22 times the nearest one's distance if that is more, and gaps are those on the k-mesh. There is no spin–orbit coupling, zero-point motion or temperature.", "known_errors": "On the cases calculated so far, the main method missed its check against published measurements, most of them taken from abstracts or at second hand: against solutes' measured enthalpies of segregation to elements' surfaces, the sign was right in 63 of 69. The size was off by 85% (0.33 eV) at the median of 30, and typically 1.7 times the measured one, and the order was right in 87% of the pairs whose measurements differ by over 30%. In a few tests, a finer k-mesh, a thicker slab or single points in a second code, our DFT code, moved a guest's change in the relaxed work by about 0.01 eV, or under 1% of its cell's work. A harder search of 9 random cases moved none by over 0.01 eV. Those forms are included, but a face, or a guest on a site, may have a lower one too. The changes in the rigid work and the traction depend far more on the guest's form, and on how it lies to the cut: with N in AlN, two equally low forms give the first as 0.0 and −1.0 eV. r²SCAN overstates ferromagnetic metals' moments, so PBEsol is the main method here.", "change_in_the_relaxed_work_eV_per_guest": {"PBEsol": -0.81, "r2SCAN": -0.73, "RPBE": -0.78, "r2SCAN+rVV10": -0.75}, "agreement_on_that_change": "The methods agree on the sign. They span 0.08 eV, or 10% of their mean size.", "change_in_the_relaxed_work_percent": {"PBEsol": -12.2, "r2SCAN": -12.7, "RPBE": -15.0, "r2SCAN+rVV10": -11.2}, "change_in_the_rigid_work_eV_per_guest": {"PBEsol": -0.66, "r2SCAN": -0.63, "RPBE": -0.63, "r2SCAN+rVV10": -0.65}, "change_in_the_peak_traction_percent": {"PBEsol": -8.3, "r2SCAN": -10.4, "RPBE": -10.1, "r2SCAN+rVV10": -10.0}, "agreement_on_the_traction's_change": "The methods agree on the sign. They span 2.1 percentage points, or 22% of their mean size.", "relaxed_work_of_separation_J_per_m2": {"with_guests": {"PBEsol": 4.45, "r2SCAN": 3.83, "RPBE": 3.23, "r2SCAN+rVV10": 4.5}, "clean": {"PBEsol": 5.07, "r2SCAN": 4.38, "RPBE": 3.8, "r2SCAN+rVV10": 5.07}}, "peak_traction_GPa": {"with_guests": {"PBEsol": 33.3, "r2SCAN": 31.1, "RPBE": 26.0, "r2SCAN+rVV10": 33.2}, "clean": {"PBEsol": 36.3, "r2SCAN": 34.7, "RPBE": 28.9, "r2SCAN+rVV10": 36.9}}, "cut": {"bonds_broken_in_the_cell": "12 Co–Co of 2.44 Å", "outermost_atoms": "4 Co on both faces", "gap_between_its_atomic_planes_ang": 1.98}, "perfect_crystal_PBEsol": {"space_group": "P6_3/mmc (194)", "conventional_cell_to_which_the_indices_refer": {"a_ang": 2.457, "c_ang": 3.969, "gamma": 120.0}, "atoms": [{"element": "Co", "neighbours_ang": "6 Co at 2.439, 6 Co at 2.457", "bader_charge_e": 0.0, "moment_muB": 1.64}]}, "guest_in_the_crystal_PBEsol": {"distance_from_the_cut's_middle_ang": 1.02, "neighbours_ang": "6 Co at 2.457, 6 Co at 2.487", "bader_charge_e": 0.15, "moment_muB": -0.06, "expansion_along_the_normal_on_the_coarser_mesh_ang": 0.08, "that_on_the_finer_mesh_estimated_from_its_remaining_stress_ang": 0.05, "starts_on_the_coarser_mesh": [{"start": "one of the search's", "ended": "as the one given"}], "structure": {"cell_ang": [[4.915, 0.0, 0.0], [2.457, 4.256, 0.0], [0.0, 0.0, 15.955]], "atoms_ang": ["Co -1.229 -0.714 1.043", "Co -1.229 0.709 3.023", "Co -1.229 -0.711 4.995", "Co -1.229 0.709 6.980", "Co -1.229 -0.711 8.966", "Co -1.229 0.709 10.938", "Co -1.229 -0.714 12.918", "Co 0.004 1.421 1.043", "Co 0.001 2.837 2.997", "Co 0.001 1.419 4.995", "Co -0.002 2.838 6.980", "Co 0.001 1.419 8.966", "Co 0.001 2.837 10.963", "Co 0.004 1.421 12.918", "Co 0.009 2.832 14.958", "Co 1.229 -0.709 1.002", "Co 1.229 0.710 2.997", "Co 1.229 -0.709 5.003", "Co 1.229 0.708 6.980", "Co 1.229 -0.709 8.958", "Co 1.229 0.710 10.963", "Co 1.229 -0.709 12.959", "Co 1.229 0.720 14.958", "Co 2.454 1.421 1.043", "Co 2.456 2.837 2.997", "Co 2.456 1.419 4.995", "Co 2.459 2.838 6.980", "Co 2.456 1.419 8.966", "Co 2.456 2.837 10.963", "Co 2.454 1.421 12.918", "Co 2.448 2.832 14.958", "Zn -1.229 0.709 14.958"]}}, "guest_on_a_face_PBEsol": {"face": "upper", "height_over_the_host's_outermost_atom_ang": 0.35, "neighbours_ang": "6 Co at 2.483, 3 Co at 2.667", "bader_charge_e": 0.11, "moment_muB": -0.07, "work_function_eV": {"upper_face": 4.95, "lower_face": 5.13}, "moment_muB_per_cell": 48.97, "starts_on_the_coarser_mesh": [{"start": "one of the search's", "ended": "as the one given"}], "structure": {"cell_ang": [[4.915, 0.0, 0.0], [2.457, 4.256, 0.0], [0.0, 0.0, 26.4]], "atoms_ang": ["Co -1.229 -0.709 6.297", "Co -1.229 0.709 8.228", "Co -1.229 -0.708 10.234", "Co -1.229 0.709 12.203", "Co -1.229 -0.709 14.188", "Co -1.229 0.709 16.154", "Co -1.229 -0.694 18.153", "Co -0.001 1.419 6.297", "Co -0.001 2.838 8.224", "Co -0.001 1.418 10.234", "Co -0.001 2.838 12.203", "Co -0.001 1.419 14.188", "Co 0.007 2.833 16.176", "Co -0.014 1.411 18.153", "Co 0.006 2.834 20.068", "Co 1.228 -0.709 6.298", "Co 1.228 0.709 8.224", "Co 1.228 -0.709 10.234", "Co 1.228 0.709 12.203", "Co 1.228 -0.709 14.188", "Co 1.228 0.719 16.176", "Co 1.228 -0.709 18.130", "Co 1.228 0.717 20.068", "Co 2.457 1.419 6.297", "Co 2.457 2.838 8.224", "Co 2.457 1.418 10.234", "Co 2.457 2.838 12.203", "Co 2.457 1.419 14.188", "Co 2.449 2.833 16.176", "Co 2.470 1.411 18.153", "Co 2.450 2.834 20.068", "Zn -1.229 0.709 20.421"]}}, "clean_slab_PBEsol": {"work_function_eV": 5.13, "moment_muB_per_cell": 51.3, "largest_move_from_the_crystal's_sites_ang": 0.04}, "rigid_opening_with_guests_PBEsol": {"columns": ["opening_ang", "energy_J_per_m2", "traction_GPa", "largest_moment_muB"], "rows": ["0 | 0.0 | 0.56 | 1.66", "0.25 | 0.396 | 26.5 | 1.67", "0.45 | 1.003 | 33.0 | 1.71", "0.53 | 1.268 | 33.3 | 1.72", "0.65 | 1.663 | 32.5 | 1.73", "0.9 | 2.421 | 27.6 | 1.74", "1.4 | 3.509 | 16.1 | 1.76", "2.2 | 4.315 | 5.66 | 1.76", "apart | 4.638 | – | 1.76"]}, "rigid_opening_clean_PBEsol": {"columns": ["opening_ang", "energy_J_per_m2", "traction_GPa", "largest_moment_muB"], "rows": ["0 | 0.0 | -0.28 | 1.64", "0.25 | 0.416 | 28.7 | 1.7", "0.45 | 1.076 | 35.7 | 1.74", "0.54 | 1.403 | 36.3 | 1.75", "0.65 | 1.801 | 35.6 | 1.76", "0.9 | 2.638 | 30.7 | 1.77", "1.4 | 3.866 | 18.5 | 1.77", "2.2 | 4.782 | 6.15 | 1.76", "apart | 5.146 | – | 1.75"]}, "run_times": ["PBEsol relaxation of the crystal, in VASP (2 atoms): 621 s on 16 vCPUs (AMD EPYC).", "a search of cuts and their faces on the learned potential PET-OMat (8 atoms): 59 s on 16 vCPUs (Intel Xeon).", "PBEsol relaxation of a slab, in VASP (8 atoms): 302 s on 16 vCPUs (AMD EPYC).", "PBEsol relaxation of a slab, from a shake, in VASP (8 atoms): 1,439 s on 16 vCPUs (AMD EPYC).", "a search of faces in a wider cell on the learned potential PET-OMat (32 atoms): 174 s on 16 vCPUs (AMD EPYC).", "PBEsol relaxation of a slab, in VASP, 2 runs (32 atoms): 1,550 to 4,348 s each on 32 vCPUs (AMD EPYC).", "PBEsol relaxation of a slab, from a shake, in VASP (32 atoms): 11,668 s on 32 vCPUs (AMD EPYC).", "a search of a guest's sites on the learned potential PET-OMat (32 atoms): 51 s on 16 vCPUs (Intel Xeon).", "PBEsol single point of the closed cell, in VASP, 3 runs (32 atoms): 987 to 1,629 s each on 32 vCPUs (AMD EPYC, Intel Xeon).", "PBEsol single point of a slab, in VASP, 4 runs (32 atoms): 1,635 to 2,947 s each on 32 vCPUs (AMD EPYC, Intel Xeon).", "PBEsol single point of a partly opened cut, in VASP, 14 runs (32 atoms): 1,065 to 2,069 s each on 32 vCPUs (AMD EPYC, Intel Xeon).", "r²SCAN relaxation of the crystal, in VASP (2 atoms): 538 s on 16 vCPUs (AMD EPYC).", "r²SCAN single point of the closed cell, in VASP, 2 runs (32 atoms): 1,432 to 2,097 s each on 32 vCPUs (AMD EPYC).", "r²SCAN single point of a slab, in VASP, 4 runs (32 atoms): 1,884 to 3,329 s each on 32 vCPUs (AMD EPYC, Intel Xeon).", "r²SCAN single point of a partly opened cut, in VASP, 2 runs (32 atoms): 2,664 to 2,935 s each on 32 vCPUs (AMD EPYC).", "RPBE relaxation of the crystal, in VASP (2 atoms): 219 s on 16 vCPUs (AMD EPYC).", "RPBE single point of the closed cell, in VASP, 2 runs (32 atoms): 1,320 to 1,529 s each on 32 vCPUs (AMD EPYC).", "RPBE single point of a slab, in VASP, 4 runs (32 atoms): 1,266 to 2,943 s each on 32 vCPUs (AMD EPYC, Intel Xeon).", "RPBE single point of a partly opened cut, in VASP, 2 runs (32 atoms): 1,412 to 2,173 s each on 32 vCPUs (AMD EPYC, Intel Xeon).", "r²SCAN+rVV10 single point of the closed cell, in VASP, 2 runs (32 atoms): 2,152 to 2,742 s each on 32 vCPUs (AMD EPYC, Intel Xeon).", "r²SCAN+rVV10 single point of a slab, in VASP, 4 runs (32 atoms): 2,270 to 3,895 s each on 32 vCPUs (AMD EPYC, Intel Xeon).", "r²SCAN+rVV10 single point of a partly opened cut, in VASP, 2 runs (32 atoms): 3,358 to 3,636 s each on 32 vCPUs (AMD EPYC).", "PBEsol relaxation of the crystal with its guest, in VASP (32 atoms): 2,398 s on 32 vCPUs (AMD EPYC)."]}